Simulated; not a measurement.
{"series": "The 180° wall on (010), with the tetragonal pattern reversed and the polar layers in register, which is locally Pbca, moving so that the threefold oxygens pass through the cations' plane, into the next tetrahedron along c, in HfO₂ with about 12% of its Hf replaced, in arrangement 1", "what_changes": "the guests", "about": "These values are gathered from the members' own records, and the series may have further members that aren't given here. A pair of members is compared in the methods that have both. The methods disagree on it if two put it in opposite orders, each by more than any stated margin, and it's otherwise too close to tell if one is within that margin. Signs are counted likewise. A percentage is null where the mean size is within the margin. Agreement between methods doesn't show that they're right.", "quantities": [{"quantity": "the wall's energy, in mJ/m²", "methods_and_checks": ["Plane-wave PAW DFT at 0 K in the DFT code. The structures are r²SCAN+rVV10's, and the other methods are single points on those, scaled to their own lattices. No directly measured wall energy was found to check these against."], "members": [{"member": "Ce", "r²SCAN+rVV10": -42.0, "r²SCAN": -29.0, "PBEsol": -33.0, "LDA": -42.0, "HSE06": -17.0}, {"member": "La and Ta in the ratio 1:1", "r²SCAN+rVV10": -53.0, "r²SCAN": -41.0, "PBEsol": -44.0, "LDA": -54.0, "HSE06": -32.0}, {"member": "Ti", "r²SCAN+rVV10": -24.0, "r²SCAN": -11.0, "PBEsol": -17.0, "LDA": -27.0, "HSE06": -2.0}, {"member": "Y and Nb in the ratio 1:1", "r²SCAN+rVV10": -44.0, "r²SCAN": -33.0, "PBEsol": -37.0, "LDA": -45.0, "HSE06": -25.0}, {"member": "Zr", "r²SCAN+rVV10": -39.0, "r²SCAN": -28.0, "PBEsol": -31.0, "LDA": -39.0, "HSE06": -20.0}], "agreement": {"margin": 10.0, "all methods": {"on_each_member's_sign": {"agree": 4, "disagree": 0, "too_close_to_tell": 1}, "on_each_pair's_order": {"agree": 6, "disagree": 0, "too_close_to_tell": 4}}, "r²SCAN against r²SCAN+rVV10": {"on_each_member's_sign": {"agree": 5, "disagree": 0}, "on_each_pair's_order": {"agree": 6, "disagree": 0, "too_close_to_tell": 4}, "mean_difference": 12.0, "mean_absolute_difference_as_percent_of_the_mean_size": 29.7, "mean_absolute_difference_in_changes_between_members_as_percent_of_their_mean_size": 9.5}, "PBEsol against r²SCAN+rVV10": {"on_each_member's_sign": {"agree": 5, "disagree": 0}, "on_each_pair's_order": {"agree": 6, "disagree": 0, "too_close_to_tell": 4}, "mean_difference": 8.0, "mean_absolute_difference_as_percent_of_the_mean_size": 19.8, "mean_absolute_difference_in_changes_between_members_as_percent_of_their_mean_size": 9.5}, "LDA against r²SCAN+rVV10": {"on_each_member's_sign": {"agree": 5, "disagree": 0}, "on_each_pair's_order": {"agree": 6, "disagree": 0, "too_close_to_tell": 4}, "mean_difference": -1.0, "mean_absolute_difference_as_percent_of_the_mean_size": 2.5, "mean_absolute_difference_in_changes_between_members_as_percent_of_their_mean_size": 11.1}, "HSE06 against r²SCAN+rVV10": {"on_each_member's_sign": {"agree": 4, "disagree": 0, "too_close_to_tell": 1}, "on_each_pair's_order": {"agree": 6, "disagree": 0, "too_close_to_tell": 4}, "mean_difference": 21.2, "mean_absolute_difference_as_percent_of_the_mean_size": 52.5, "mean_absolute_difference_in_changes_between_members_as_percent_of_their_mean_size": 23.8}}}, {"quantity": "the mean barrier to one step of the wall, in mJ/m²", "methods_and_checks": ["Plane-wave PAW DFT at 0 K in the DFT code. The structures are r²SCAN+rVV10's, and the other methods are single points on those, scaled to their own lattices. These barriers are for a periodic cell, and none has been checked against a measurement. In AlN eight defects' effects on one changed by 100% of their mean size, on average, in a cell of twice the area."], "members": [{"member": "Ce", "r²SCAN+rVV10": 288.0, "r²SCAN": 295.0, "PBEsol": 280.0, "LDA": 297.0, "HSE06": 314.0}, {"member": "La and Ta in the ratio 1:1", "r²SCAN+rVV10": 284.0, "r²SCAN": 292.0, "PBEsol": 278.0, "LDA": 292.0, "HSE06": 316.0}, {"member": "Ti", "r²SCAN+rVV10": 222.0, "r²SCAN": 230.0, "PBEsol": 215.0, "LDA": 226.0, "HSE06": 251.0}, {"member": "Y and Nb in the ratio 1:1", "r²SCAN+rVV10": 270.0, "r²SCAN": 277.0, "PBEsol": 265.0, "LDA": 281.0, "HSE06": 301.0}, {"member": "Zr", "r²SCAN+rVV10": 253.0, "r²SCAN": 260.0, "PBEsol": 247.0, "LDA": 262.0, "HSE06": 282.0}], "agreement": {"margin": 10.0, "all methods": {"on_each_member's_sign": {"agree": 5, "disagree": 0}, "on_each_pair's_order": {"agree": 9, "disagree": 0, "too_close_to_tell": 1}}, "r²SCAN against r²SCAN+rVV10": {"on_each_member's_sign": {"agree": 5, "disagree": 0}, "on_each_pair's_order": {"agree": 9, "disagree": 0, "too_close_to_tell": 1}, "mean_difference": 7.4, "mean_absolute_difference_as_percent_of_the_mean_size": 2.8, "mean_absolute_difference_in_changes_between_members_as_percent_of_their_mean_size": 1.8}, "PBEsol against r²SCAN+rVV10": {"on_each_member's_sign": {"agree": 5, "disagree": 0}, "on_each_pair's_order": {"agree": 9, "disagree": 0, "too_close_to_tell": 1}, "mean_difference": -6.4, "mean_absolute_difference_as_percent_of_the_mean_size": 2.4, "mean_absolute_difference_in_changes_between_members_as_percent_of_their_mean_size": 4.3}, "LDA against r²SCAN+rVV10": {"on_each_member's_sign": {"agree": 5, "disagree": 0}, "on_each_pair's_order": {"agree": 9, "disagree": 0, "too_close_to_tell": 1}, "mean_difference": 8.2, "mean_absolute_difference_as_percent_of_the_mean_size": 3.1, "mean_absolute_difference_in_changes_between_members_as_percent_of_their_mean_size": 9.2}, "HSE06 against r²SCAN+rVV10": {"on_each_member's_sign": {"agree": 5, "disagree": 0}, "on_each_pair's_order": {"agree": 9, "disagree": 0, "too_close_to_tell": 1}, "mean_difference": 29.4, "mean_absolute_difference_as_percent_of_the_mean_size": 11.2, "mean_absolute_difference_in_changes_between_members_as_percent_of_their_mean_size": 8.6}}}]}